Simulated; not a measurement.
{"property": "local vibrational modes of a defect", "host": "wurtzite GaN", "formula": "GaN", "defect": "B on a site of Ga paired with a vacancy of Ga", "symbol": "B_Ga–v_Ga", "charge": "-3", "space_group_of_the_host": "P6_3mc", "series": ["Local modes of B on a site of Ga paired with another defect, in wurtzite GaN", "Local modes of B_Ga–v_Ga in wurtzite GaN, by charge", "Local modes of B_Ga–v_Ga(-3) across hosts"], "method": "Every value is calculated by DFT, and not measured, in the plane-wave PAW program VASP 6.6.1, and is in the meta-GGA r²SCAN unless it's under another method's name. The cell has 72 sites, on the lattice of r²SCAN in our DFT code, with one mean-value k-point, a cutoff of 500 eV and the PAW files B_GW, Ga_d_GW and N_GW_new. Its charge has a uniform background, and its forces no correction for that. Each run began with a rough one in PBEsol, from neutral atoms, whose mismatch in charge can set off a BRMIX warning there. The form and spin that it starts from were the lowest at this charge in HSE06, in a search of many sites, shapes and spins in our DFT code, on an earlier build, in which this charge is stable for some Fermi levels. That leaves out states whose carrier spreads into the host's bands. Such a search misses a lower form in about 4% of cases. r²SCAN relaxed that start, and moved the light atom (B#1) by ±0.02 Å along three axes. The other force constants began as the perfect supercell's in r²SCAN, with guessed springs for new bonds. Those that a local mode needs were then calculated, by further moves along it, until at least 95% of it lay along calculated moves. That analysis is by our own code. To compare methods, the screened hybrid HSE06 and the GGAs PBEsol and RPBE were each set to relax the defect in that cell, and to move it there along the highest of those modes, up to three (only the highest of a degenerate set), allowing for a small change in their shape. All keep that one lattice. Each method's own would change its values. There is no dispersion term, spin–orbit coupling, temperature or zero-point expansion of the lattice.", "lab_check": "For modes of heavier atoms, r²SCAN passed a check against 45 measured lines in semiconductors, with none in an oxide. It found no mode for one. Its harmonic values of the rest were 2.0% off on average and 9% at worst, and its changes between defects in one host were 8% off, with the right sign in 269 of the 270 that were over 3%. HSE06 was about 2% off, and PBEsol and RPBE 3 to 4% too low. Over both H and heavier atoms, 45 isotope shifts were 4.6% off. Most of the measured lines were read in abstracts, reviews and tables, and no mode in a gap of the host's bands was among them.", "known_error": "In 95 defects in oxides, nitrides and other crystals with wide gaps, a cell of about twice this size changed local modes by 0.5% on average and 2.6% at most, but for one that relaxed otherwise. A 2×2×2 k-mesh changed those of about 120 defects by 0.2% on average and 3% at most. Harder PAW files at 950 eV changed 115 defects' modes by 0.5% on average and 7% at most. Moving every atom changed three defects' by at most 0.2%. A mode near a band's edge can count as local in one cell and not in another, and one can be missed if it's weakly localised, above all in a gap, or if it lies mostly on a displaced neighbour. Under 1,000 cm⁻¹ HSE06's values, which come from its forces, are now and then rough. ", "definitions": "A local mode here lies outside the perfect crystal's phonon bands (over 1% above their top, or in a gap and 2.5% clear of them), and has at least 30% of its kinetic energy on the light atoms and their neighbours. The defect's other atoms may have modes of their own, which are given apart, and only where they were calculated and lie over 2% above the bands. The point group is that of the atoms within about 3 Å of the defect, to 0.05 Å. Modes that it makes degenerate are given as one, at their mean, since the cell's shape and its k-points can split them, and can lower the point group too. Wavenumbers are harmonic unless they're called anharmonic, and are for each element's commonest isotope. Whether a mode shows in infrared absorption or Raman scattering isn't calculated. A light atom's force constants and own wavenumbers are with every other atom held, along its three principal axes, and aren't lines of a spectrum. Its quartiles are those of the wavenumbers among which its kinetic energy along that axis is shared once all atoms move. Inside the host's bands these are rough, since they rest mostly on the perfect crystal's force constants, and are no sharp lines. A small v is a vacancy.", "notes": ["The calculated moves show that the defect has a further mode above the host's bands. It has no value here, as it lies mostly on other atoms, or wasn't calculated in full.", "It may have further local modes, whose calculation didn't settle."], "structure_in_r²SCAN": {"shape": "One B lies on a 4-fold site of Ga, with 4 N at 1.51 to 1.73 Å. A 4-fold site of Ga is empty, 3.20 Å from the B.", "point_group": "C1", "atoms_Å": {"B#1": "0.000 0.000 0.000", "N#2": "-0.121 1.400 -0.553", "N#3": "-1.347 -0.898 -0.506", "N#4": "1.399 -0.819 -0.517", "N#5": "0.037 -0.033 1.729"}, "largest_force_left_eV/Å": 0.004}, "electrons_in_r²SCAN": {"net_spin_μB": 0, "least_gap_within_one_spin_at_the_k_point_eV": 2.66, "energies_of_other_net_spins_above_it_unrelaxed_eV": {"2 μB": 2.74}}, "top_of_the_host's_phonon_bands_in_r²SCAN": "742 cm⁻¹, from the force constants of a perfect cell of 156 sites. Those lack the long-range field of the longest longitudinal optical waves, which may lie higher, or in a gap. Without that field a gap among the optical bands can also close, and a mode in it then isn't listed.", "local_modes": [{"r²SCAN_wavenumber_cm⁻¹": 943, "degeneracy": 1, "lies": "27% above the host's phonon bands", "motion": "It mainly stretches N#2–B#1.", "shares_of_its_kinetic_energy": {"B#1": 0.47, "N#2": 0.45}, "moves_for_a_longest_of_1": {"B#1": "0.10 -0.93 0.36", "N#2": "-0.14 0.79 -0.32", "N#3": "-0.13 0.02 -0.08", "N#4": "0.11 0.03 -0.09", "N#5": "-0.02 0.10 0.12"}, "changes_of_bonds_with_those_moves": {"B#1–N#2": 1.86, "B#1–N#3": -0.18, "B#1–N#4": -0.31, "B#1–N#5": -0.26}, "direction_of_B#1's_move": "69° from the c axis", "isotopes_in_r²SCAN": [{"change": "¹⁰B in place of ¹¹B at B#1", "wavenumber_cm⁻¹": 966, "shift_cm⁻¹": 22.5}, {"change": "¹⁵N in place of ¹⁴N at N#2", "wavenumber_cm⁻¹": 929, "shift_cm⁻¹": -13.7}], "by_method_cm⁻¹": {"r²SCAN": 943, "HSE06": 953, "PBEsol": 930, "RPBE": 934}, "methods'_range_as_%_of_their_mean": 2.4}, {"r²SCAN_wavenumber_cm⁻¹": 496, "degeneracy": 1, "lies": "in the gap between the host's phonon bands, from 342 to 538 cm⁻¹", "shares_of_its_kinetic_energy": {"N#2": 0.22, "N#5": 0.17, "N#4": 0.15, "B#1": 0.15, "N#3": 0.09}, "moves_for_a_longest_of_1": {"B#1": "0.04 -0.84 0.36", "N#2": "0.61 -0.47 0.64", "N#3": "-0.44 -0.44 -0.06", "N#4": "-0.22 -0.79 0.07", "N#5": "0.02 -0.86 0.09"}, "changes_of_bonds_with_those_moves": {"B#1–N#2": 0.2, "B#1–N#3": 0.3, "B#1–N#4": -0.15, "B#1–N#5": -0.26}, "isotopes_in_r²SCAN": [{"change": "¹⁰B in place of ¹¹B at B#1", "wavenumber_cm⁻¹": 499, "shift_cm⁻¹": 3.3}], "by_method_cm⁻¹": {"r²SCAN": 496, "HSE06": 493, "PBEsol": 481, "RPBE": 489}, "methods'_range_as_%_of_their_mean": 3.1}, {"r²SCAN_wavenumber_cm⁻¹": 486, "degeneracy": 1, "lies": "in the gap between the host's phonon bands, from 342 to 538 cm⁻¹", "shares_of_its_kinetic_energy": {"B#1": 0.4, "N#4": 0.19, "N#5": 0.11, "N#3": 0.09, "N#2": 0.02}, "moves_for_a_longest_of_1": {"B#1": "-0.98 0.01 0.18", "N#2": "0.10 0.15 0.13", "N#3": "0.24 0.30 0.17", "N#4": "0.39 -0.40 -0.24", "N#5": "-0.34 -0.04 -0.32"}, "changes_of_bonds_with_those_moves": {"B#1–N#3": -1.12, "B#1–N#4": 1.46, "B#1–N#5": -0.49}, "direction_of_B#1's_move": "80° from the c axis", "isotopes_in_r²SCAN": [{"change": "¹⁰B in place of ¹¹B at B#1", "wavenumber_cm⁻¹": 496, "shift_cm⁻¹": 9.8}], "by_method_cm⁻¹": {"r²SCAN": 486, "HSE06": 506, "PBEsol": 511, "RPBE": 527}, "methods'_range_as_%_of_their_mean": 8.0}, {"r²SCAN_wavenumber_cm⁻¹": 478, "degeneracy": 1, "lies": "in the gap between the host's phonon bands, from 342 to 538 cm⁻¹", "motion": "It's mostly a motion of other atoms, with under a tenth of its kinetic energy on B#1.", "shares_of_its_kinetic_energy": {"N#3": 0.34, "N#4": 0.27, "N#5": 0.11, "B#1": 0.06, "N#2": 0.04}, "moves_for_a_longest_of_1": {"B#1": "-0.38 0.24 -0.17", "N#2": "0.14 0.32 0.00", "N#3": "-0.91 0.12 -0.39", "N#4": "-0.87 0.06 -0.17", "N#5": "-0.36 0.05 -0.44"}, "changes_of_bonds_with_those_moves": {"B#1–N#3": 0.55, "B#1–N#4": -0.32, "B#1–N#5": -0.26}, "isotopes_in_r²SCAN": [{"change": "¹⁰B in place of ¹¹B at B#1", "wavenumber_cm⁻¹": 478, "shift_cm⁻¹": 0.4}]}, {"r²SCAN_wavenumber_cm⁻¹": 472, "degeneracy": 1, "lies": "in the gap between the host's phonon bands, from 342 to 538 cm⁻¹", "shares_of_its_kinetic_energy": {"B#1": 0.27, "N#5": 0.17, "N#4": 0.17, "N#3": 0.13, "N#2": 0.04}, "moves_for_a_longest_of_1": {"B#1": "0.33 -0.26 -0.91", "N#2": "0.22 0.00 -0.28", "N#3": "0.28 -0.10 -0.53", "N#4": "0.29 -0.14 -0.62", "N#5": "0.20 -0.31 -0.60"}, "changes_of_bonds_with_those_moves": {"B#1–N#3": -0.16, "B#1–N#4": -0.18, "B#1–N#5": 0.31}, "direction_of_B#1's_move": "25° from the c axis", "isotopes_in_r²SCAN": [{"change": "¹⁰B in place of ¹¹B at B#1", "wavenumber_cm⁻¹": 480, "shift_cm⁻¹": 8.1}]}, {"r²SCAN_wavenumber_cm⁻¹": 462, "degeneracy": 1, "lies": "in the gap between the host's phonon bands, from 342 to 538 cm⁻¹", "shares_of_its_kinetic_energy": {"B#1": 0.34, "N#5": 0.32, "N#4": 0.1, "N#3": 0.07, "N#2": 0.02}, "moves_for_a_longest_of_1": {"B#1": "-0.40 -0.30 -0.87", "N#2": "0.19 0.10 0.03", "N#3": "0.31 0.26 0.09", "N#4": "-0.46 -0.01 -0.07", "N#5": "-0.11 -0.04 0.85"}, "changes_of_bonds_with_those_moves": {"B#1–N#3": -1.15, "B#1–N#4": -0.43, "B#1–N#5": 1.71}, "direction_of_B#1's_move": "30° from the c axis", "isotopes_in_r²SCAN": [{"change": "¹⁰B in place of ¹¹B at B#1", "wavenumber_cm⁻¹": 466, "shift_cm⁻¹": 4.7}, {"change": "¹⁵N in place of ¹⁴N at N#5", "wavenumber_cm⁻¹": 455, "shift_cm⁻¹": -6.4}]}], "modes_above_the_bands_on_the_defect's_other_atoms": [{"r²SCAN_wavenumber_cm⁻¹": 804, "atom_with_the_largest_share": "N (62%), 3.9 Å from the nearest light atom, with Ga at 1.85 Å, Ga at 1.85 Å and Ga at 1.86 Å"}, {"r²SCAN_wavenumber_cm⁻¹": 792, "atom_with_the_largest_share": "N (28%), 3.9 Å from the nearest light atom, with Ga at 1.85 Å, Ga at 1.85 Å and Ga at 1.85 Å"}], "light_atoms_in_r²SCAN": [{"atom": "B#1", "neighbours_Å": {"N#2": 1.51, "N#3": 1.696, "N#4": 1.701, "N#5": 1.73}, "principal_axes": [{"axis": "0.11 -0.93 0.35", "force_constant_eV/Å²": 23.9, "own_wavenumber_cm⁻¹": 768, "quartiles_cm⁻¹": [500, 750, 940]}, {"axis": "-0.69 0.18 0.70", "force_constant_eV/Å²": 13.2, "own_wavenumber_cm⁻¹": 571, "quartiles_cm⁻¹": [470, 490, 650]}, {"axis": "0.71 0.32 0.63", "force_constant_eV/Å²": 11.4, "own_wavenumber_cm⁻¹": 532, "quartiles_cm⁻¹": [460, 480, 640]}]}], "bonds_by_method_Å": {"B#1–N#2": {"r²SCAN": 1.51, "HSE06": 1.516, "PBEsol": 1.52, "RPBE": 1.52}}, "host_crystal": {"primitive_cell_Å": ["3.1839 0.0000 0.0000", "-1.5920 2.7574 0.0000", "0.0000 0.0000 5.1846"], "supercell_matrices": {"72 sites": [[-2, 1, 1], [2, -1, 1], [3, 3, 1]]}}, "run_times": ["r²SCAN relaxation, force constants and local modes, in VASP, in the small cell (71 atoms): 5,575 s on 16 vCPUs (AMD EPYC).", "HSE06 relaxation and displacements, in VASP, in the small cell (71 atoms): 3,043 s on 32 vCPUs (AMD EPYC).", "PBEsol relaxation and displacements, in VASP, in the small cell (71 atoms): 579 s on 16 vCPUs (Intel Xeon).", "RPBE relaxation and displacements, in VASP, in the small cell (71 atoms): 673 s on 16 vCPUs (Intel Xeon).", "r²SCAN single point at another spin, in VASP, in the small cell (71 atoms): 336 s on 16 vCPUs (Intel Xeon)."]}